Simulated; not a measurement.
{"series": "Pairs of Si on a site of Hf with a defect on a site of O in polar Hf0.5Zr0.5O2 with its cations ordered, at the charge -1", "what_changes": "the partner", "about": "These values are gathered from the members' own records, and the series may have further members that aren't given here. A pair of members is compared in the methods that have both. The methods disagree on it if two put it in opposite orders, each by more than any stated margin, and it's otherwise too close to tell if one is within that margin. Signs are counted likewise. A percentage is null where the mean size is within the margin. Agreement between methods doesn't show that they're right.", "quantities": [{"quantity": "the relaxation volume with the Fermi level tied to the valence band's edge, in Å³", "methods_and_checks": ["Plane-wave PAW DFT, from supercells' stresses, with each method on its own lattice. Against measurements, and as a share of their mean size, HSE06 missed the volumes of 12 dopants in Si, Ge, GaAs and diamond by 20% on average, the pressure shifts of 16 levels in Si, Ge, GaAs and InP by 19%, and the traceless dipoles of 6 defects in Si and diamond by 26%, with every clear sign right. Most of those levels' shifts are largely the band's own. No other host was checked, and so no oxide or nitride."], "members": [{"member": "F on a site of O", "HSE06": 7.6, "DD-r²SCAN": 7.1, "r²SCAN": 7.1}, {"member": "N on a site of O", "HSE06": 8.0, "DD-r²SCAN": 8.2, "r²SCAN": 8.4}, {"member": "a vacancy of O", "HSE06": 2.8, "DD-r²SCAN": 3.0, "r²SCAN": 2.9}], "agreement": {"margin": 0.7, "all methods": {"on_each_member's_sign": {"agree": 3, "disagree": 0}, "on_each_pair's_order": {"agree": 2, "disagree": 0, "too_close_to_tell": 1}}, "DD-r²SCAN against HSE06": {"on_each_member's_sign": {"agree": 3, "disagree": 0}, "on_each_pair's_order": {"agree": 2, "disagree": 0, "too_close_to_tell": 1}, "mean_difference": -0.0333, "mean_absolute_difference_as_percent_of_the_mean_size": 4.9, "mean_absolute_difference_in_changes_between_members_as_percent_of_their_mean_size": 13.5}, "r²SCAN against HSE06": {"on_each_member's_sign": {"agree": 3, "disagree": 0}, "on_each_pair's_order": {"agree": 2, "disagree": 0, "too_close_to_tell": 1}, "mean_difference": 0.0, "mean_absolute_difference_as_percent_of_the_mean_size": 5.4, "mean_absolute_difference_in_changes_between_members_as_percent_of_their_mean_size": 17.3}}}]}